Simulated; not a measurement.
{"formula": "RaHAt", "space_group": "P4/nmm", "property": "Bader charges", "method": {"name": "r²SCAN+rVV10, with Bader's analysis of the density", "program": "our DFT code", "known_error": "In our tests on over 100 crystals, our DFT code's and VASP's mean charges of an element differed by 0.01 e in the median, and by about 0.3 e at most, in perchlorates, where our DFT code's match a calculation with all the electrons."}, "notes": ["A Bader charge is not an oxidation state: in a salt it's usually smaller, and in an alloy it also counts how the atoms share the space.", "Our own script averages the atoms' charges, and gives any maximum of the density on a bond between two like atoms of a non-metal or metalloid to those atoms.", "The values leave out spin–orbit coupling.", "The remaining notes are on the crystal's structure and ground state.", "Nearly all the compounds of At and Ra from which the hull is built are copies of like elements' compounds, so a missing competing phase is likelier than usual.", "Spin–orbit coupling, left out unless a result names it, is strong in At. In our r²SCAN tests it raised four astatides' formation energies by 0.2 eV per At atom, lowered KAtF₄'s by as much, and narrowed the astatides' gaps by up to 0.9 eV.", "The gap in r²SCAN+rVV10 is typically 20 to 30% too narrow, by our tests.", "With spin–orbit coupling a gap in r²SCAN+rVV10 is usually too narrow, so it needn't be nearer the real one than the gap without."], "structure": {"origin_choice": 2, "cell": {"a": 4.925, "c": 7.991}, "sites": [["Ra", "2c", 0.25, 0.25, 0.1682], ["H", "2a", 0.75, 0.25, 0], ["At", "2c", 0.25, 0.25, 0.6574]], "relaxed_in": "r²SCAN+rVV10", "starting_structure": "a guess, made by putting other elements into another crystal's structure, with its cell estimated from like compounds, by learned potentials and a fit to DFT's volumes"}, "values": {"mean_charges_e": {"Ra": 1.48, "H": -0.73, "At": -0.74}, "mean_basin_volumes_Å3": {"Ra": 31.8, "H": 13.3, "At": 51.8}}, "ground_state": {"method": "r²SCAN+rVV10", "program": "our DFT code", "energy_above_hull_meV_per_atom": 0, "magnetic_order": "none"}, "run_times": {"this_property": ["Our DFT code, r²SCAN+rVV10 single point with Bader charges (6 atoms, 192 k-points): 33 s on 4 vCPUs (Intel Xeon)."]}}